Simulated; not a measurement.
{"formula": "Ba2YCu5S6", "space_group": "C2/m", "property": "surface energy and band edges", "of": {"face": "(0 0 1)", "terminations": ["S, with Cu at 0.46 Å beneath it as cut", "CuS, with Ba at 0.24 Å beneath it as cut"]}, "method": {"name": "r²SCAN on a slab", "program": "dft"}, "notes": ["The slab's two sides differ, so its energy and stress are their means, and any pair of numbers is in the order of the terminations.", "The slab is bare and stoichiometric. A learned potential (PET-OMat) chose its cut.", "The remaining notes are on the crystal's structure and ground state.", "r²SCAN puts Cu's and Ag's filled d levels too high, so such a compound's gap is typically 0.6 to 1.1 eV too narrow, and can close."], "caution": "Some of these results are doubtful; see the notes after them.", "structure": {"cell": {"a": 13.781, "b": 4.022, "c": 10.189, "beta": 91.82}, "sites": [["Ba", "4i", 0.2597, 0, 0.7712], ["Y", "2a", 0, 0, 0], ["Cu", "2d", 0, 0.5, 0.5], ["Cu", "4i", 0.114, 0, 0.4717], ["Cu", "4i", 0.4697, 0, 0.2486], ["S", "4i", 0.0633, 0, 0.2559], ["S", "4i", 0.3498, 0, 0.427], ["S", "4i", 0.3708, 0, 0.0586]], "relaxed_in": "r²SCAN", "starting_structure": "a guess, made by putting other elements into another crystal's structure, and relaxing or resizing it with learned potentials", "slab": {"atoms": 42, "thickness_A": 30.6, "surface_cell": {"a": 4.02, "b": 7.18, "gamma": 106.3}}}, "values": {"mean_surface_energy_J_per_m2": null, "ionisation_energy_eV": null, "electron_affinity_eV": null}, "ground_state": {"method": "r²SCAN", "program": "dft", "energy_above_hull_meV_per_atom": 5, "magnetic_order": "none"}, "notes_on_the_results": {"notes": ["As cut, the slab has an electric field inside, from a polar cut or from charge that passes between its sides, and it wasn't relaxed. Another termination of this face needn't have one. Such a field tilts a slab's levels, and makes its energy depend on its thickness. So its figures are unreliable, and none is given as a value.", "The cut breaks 7.2 Ba–S (3.20 Å) and 7.2 Cu–S (2.29 to 2.50 Å) bonds per nm², besides 3.6 Ba–S (3.76 Å) and 3.6 Cu–Cu (2.58 Å) contacts, for the two new faces together."], "on_the_method": {"known_error": "None applies, since it gives no value."}}, "run_times": {"this_property": ["The learned potential PET-OMat, first guess at the structure, which DFT may not use (14 atoms): 9 s on 4 vCPUs (AMD EPYC).", "The learned potential PET-OMat, screening and relaxations of candidate slabs, 4 runs (at most 128 atoms): from 67 s (1 face) to 9.2 min (16 faces) on 16 vCPUs (AMD EPYC), summing to 13 min.", "r²SCAN relaxation in a fixed cell, 6 runs (cell with vacuum): from 24 s (42 atoms, 4 k-points, 5 steps) to 1.9 min (126 atoms, 4 k-points, 8 steps) on 16 vCPUs (AMD EPYC), summing to 5.6 min.", "r²SCAN single point, 10 runs: from 13 s (28 atoms, 21 k-points, cell with vacuum) to 3.4 min (42 atoms, 112 k-points, cell with vacuum) on 16 vCPUs (AMD EPYC), summing to 9.6 min.", "r²SCAN single point, 6 runs: from 11 s (14 atoms, 48 k-points) to 36 s (28 atoms, 8 k-points, cell with vacuum) on 4 vCPUs (AMD EPYC), summing to 2.3 min.", "r²SCAN single point with band energies, 3 runs (cell with vacuum): from 42 s (42 atoms, 21 k-points, bands at 21 k-points) to 3.1 min (126 atoms, 4 k-points, bands at 14 k-points) on 16 vCPUs (AMD EPYC), summing to 5.6 min.", "r²SCAN single point with band energies, 2 runs (14 atoms, bands at 1 k-point): 10 s (24 k-points) and 13 s (60 k-points) on 4 vCPUs (AMD EPYC).", "HSE06 single point with band energies (14 atoms, 60 k-points, bands at 3 k-points): 35 s on 16 vCPUs (AMD EPYC).", "HSE06 single point, 3 runs (cell with vacuum): from 49 s (42 atoms, 3 k-points) to 3.9 min (84 atoms, 2 k-points) on 16 vCPUs (AMD EPYC), summing to 6.0 min.", "Together these used 11 vCPU-hours.", "These runs were for 4 cuts of its faces together."]}}